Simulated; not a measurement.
{"solid": "NiF3", "about": "A crystal that was tested as a rival to conductors in their atomic layer deposition. It may be unstable, or no solid at these temperatures. It was relaxed from a database's structure, with no shaking. No other forms were searched, so this needn't be the lowest or the usual one.", "method": "Plane-wave PAW DFT, with no Hubbard U or spin–orbit coupling. rev-vdW-DF2 made the structures, and the other functionals are single points on those. Each energy had a search for lower electronic states, and is extrapolated to no smearing. optB88-vdW is close kin to rev-vdW-DF2, so their agreement shows little, and RPBE has no dispersion, which leaves layered and molecular crystals strained or unbound. Every functional's thermal terms come from rev-vdW-DF2's harmonic phonons (by phonopy), at a fixed volume, with no electronic, magnetic or configurational entropy. Melting, sublimation and other changes of phase are ignored.", "lab_check": "This sort of solid hasn't been checked against measurements here.", "formation_in_eV_an_atom": {"from": "solid Ni and F₂ as an ideal gas at 1 bar", "static_energy": {"rev-vdW-DF2": -1.669, "r²SCAN+rVV10": -1.993, "optB88-vdW": -1.76, "RPBE": -1.474}, "agreement_on_that": "The methods agree on the sign, and range over 0.52 eV an atom, or 30% of their mean.", "enthalpy_at_298_K": {"rev-vdW-DF2": -1.653, "r²SCAN+rVV10": -1.978, "optB88-vdW": -1.744, "RPBE": -1.459}, "free_energy_at_200_°C": {"rev-vdW-DF2": -1.348, "r²SCAN+rVV10": -1.673, "optB88-vdW": -1.439, "RPBE": -1.153}, "free_energy_at_300_°C": {"rev-vdW-DF2": -1.285, "r²SCAN+rVV10": -1.61, "optB88-vdW": -1.377, "RPBE": -1.091}, "free_energy_at_400_°C": {"rev-vdW-DF2": -1.224, "r²SCAN+rVV10": -1.548, "optB88-vdW": -1.315, "RPBE": -1.029}}, "in_rev-vdW-DF2": {"space_group": "R-3 (148)", "volume_in_Å³_an_atom": 10.75, "shortest_distances_in_Å": {"F–F": 2.603, "F–Ni": 1.842}, "structure": {"cell": {"a_Å": 5.149, "b_Å": 5.149, "c_Å": 5.149, "alpha": 55.331, "beta": 55.331, "gamma": 55.331}, "fractional_positions": "Ni 0.0000 0.0000 0.0000; Ni 0.5000 0.5000 0.5000; F 0.2424 0.8975 0.6148; F 0.6148 0.2424 0.8975; F 0.8975 0.6148 0.2424; F 0.7576 0.1025 0.3852; F 0.3852 0.7576 0.1025; F 0.1025 0.3852 0.7576"}, "phonons": {"atoms_in_the_supercell": 48, "highest_in_cm⁻¹_with_no_LO–TO_splitting": 566, "zero_point_energy_in_eV_an_atom": 0.058, "entropy_at_298_K_in_J/K_a_mole_of_formula_units": 80.7}}, "Kohn–Sham_gap_in_eV_on_the_k-mesh,_which_can_miss_the_band_edges_or_a_crossing": {"rev-vdW-DF2": 0.4, "r²SCAN+rVV10": 0.43, "optB88-vdW": 0.37, "RPBE": 0.43}, "moments_in_μB": {"rev-vdW-DF2": {"largest_on_an_atom": 1.36, "net_a_formula_unit": 1.0}, "r²SCAN+rVV10": {"largest_on_an_atom": 1.43, "net_a_formula_unit": 1.0}, "optB88-vdW": {"largest_on_an_atom": 1.34, "net_a_formula_unit": 1.0}, "RPBE": {"largest_on_an_atom": 1.38, "net_a_formula_unit": 1.0}}, "doubts": ["Only collinear magnetic orders that fit this cell were searched. Without a U these functionals describe such a salt's open d shells poorly."], "run_times": ["rev-vdW-DF2 relaxation of a crystal (8 atoms): 9 s on 16 vCPUs (AMD EPYC).", "rev-vdW-DF2 single point, with a search for lower electronic states (8 atoms): 14 s on 16 vCPUs (AMD EPYC).", "r²SCAN+rVV10 single point, with a search for lower electronic states (8 atoms): 23 s on 16 vCPUs (AMD EPYC).", "optB88-vdW single point, with a search for lower electronic states (8 atoms): 11 s on 16 vCPUs (AMD EPYC).", "RPBE single point, with a search for lower electronic states (8 atoms): 8 s on 16 vCPUs (AMD EPYC).", "rev-vdW-DF2 forces for phonopy's finite displacements, in the DFT code (48 atoms): 131 s on 16 vCPUs (AMD EPYC)."]}